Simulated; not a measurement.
{"film": "amorphous Sn–Zn oxide (Sn:Zn = 2:1)", "defect": "one H in an oxygen vacancy", "series": "Single H atoms in oxygen vacancies in amorphous Sn–Zn oxide (Sn:Zn = 2:1), from site to site", "method": "Plane-wave PAW DFT in our DFT code, at the one k-point (¼, ¼, ¼) and at the film's own fixed lattice. r²SCAN found the structures, with the middle of a smooth cutoff at 330 eV in the searches and then at 540 eV. HSE06, DD-PBE0 and HISS are single points at those structures, at 510 eV. DD-PBE0 has 1/ε∞ = 0.261 of exact exchange, by the film's calculated ε∞, and HISS is a double range-separated hybrid. An even number of electrons was relaxed without spin, and then tested for a lower magnetic state in r²SCAN, but in the hybrids only at saddles with a narrow gap. \"HSE06, relaxed\" is no single point, but has each structure converged again in HSE06. At each charge DFT relaxed starting structures about the site, and for a full shell that stayed there a learned potential proposed more. The lowest form at the site was taken, which needn't be the lowest in the cell. Where hops were searched, it then settled, step by step, into any lower minimum that it reaches with its electrons kept, either over less than 0.2 eV or, if that minimum is no hop away, by a way no higher than its lowest hop. Values are for the settled form unless they say otherwise. Only forms with the H on metal were searched, and a hydroxyl beside trapped electrons may lie lower, as one did by 1.1 eV in r²SCAN in a cell of amorphous SnO₂. Further electrons count as the defect's if a metal within 4.2 Å of the H has a good share of them, so their trap may be a new bond beside it. Some starts at −1 moved metals, an O or the H by 1 to 3 Å to make room for one, and how fast such a form arises is unknown. The learned potential followed up only the first round of those starts, and only where that gave a new or lower form. A hop moves an O or H by over 1.5 Å to another site, or changes what an H is bonded to. It keeps any trapped electrons at every minimum and saddle on its way, and in r²SCAN has a barrier back of at least 0.15 eV. Its barrier is r²SCAN's highest saddle over the start, with no zero-point energy or correction for images. Where it has several, those within 0.1 eV of that one were tested too, and some lower ones, as where its prefactor is large. Its rate adds the waiting time over any of them that lengthens the wait by a quarter or more in some method. An untested one may still be the slowest. A rate is along that one way, and counts no time in any minimum but the start. A hop's end may fall further. A single hop may be undone, so these aren't the activation energies of diffusion. Climbing-image nudged elastic bands (NEBs) ran towards the likeliest neighbouring minima. A saddle was sought at each hump, and any that converged was relaxed down both sides, until saddles, or NEBs with no hump, joined the two ends, or a few rounds had run. The lowest hops found are given, with each sort of end in turn. Rates are from harmonic transition-state theory with quantum modes and no thermal expansion, times Skodje and Truhlar's tunnelling factor for a parabolic barrier. A prefactor is one saddle's rate divided by exp(−barrier/kT), so it includes the zero-point energy, which the barrier leaves out. Every method's rate has r²SCAN's prefactor, in which any other mode within 15 cm⁻¹ of zero counts as 15. The modes are the whole cell's, at the lower cutoff. Structures and charges are r²SCAN's. A metal counts as bonded to O and to H within 2.6 and 2.35 Å for Sn and 2.5 and 2.25 Å for Zn. A bond to O is broken or made if it passes that by 0.15 Å on both sides. Coordinates are in Å from the O, the vacant site, the H or the middle of two H.", "film's_making": "The film is modelled by 6 cubic and periodic cells of 152 atoms, with no surface and no hydrogen of their own. They're fully oxidised (Sn at +4, Zn at +2), so no cation dopes them, and they have no carriers. A learned potential cooled each from a melt, at 30 K/ps from 1,900 to 700 K, at no pressure. Its cations began mixed at random, and cells so small can't show whether they would separate. r²SCAN relaxed the cells to zero pressure, though a cube keeps a shear stress, mostly of 1 to 2 GPa, and aged them: it put a vacancy (neutral, and +2) or a proton at each O, or a hydride beside each metal atom, relaxed, undid that and relaxed again, and kept forms that were over 0.04 eV lower with no O–O or metal–metal bond. A wider search can still find lower ones. A sputtered or ALD film isn't made so, and its structure may differ.", "known_errors": "A random sample of defects was repeated, across some tens of amorphous oxides of In or Sn with various other cations. At the same structures, 55 r²SCAN barriers differed in VASP by 0.04 eV (root mean square; 5% of their mean). Against the RPA at the same structures, 227 barriers differed by 14% of their mean in r²SCAN, 8% in HSE06, 7% in DD-PBE0 and 18% in HISS (root mean squares). On average r²SCAN's were 7% lower, and HISS's 7% higher. The following tests are of the same methods in amorphous In–Ga–Zn oxides, and not in this film. At 34 sites r²SCAN's search was repeated with twice the effort and another seed. Of their 50 lowest barriers, 37 stayed within 0.05 eV. The rest moved by a median of 24%, and three several-fold, mostly as the defect began in another form. At the full cutoff and with opposite finite differences, 12 hops' r²SCAN prefactors moved by 0.08 of a decade (root mean square; 20%), but the harmonic approximation itself wasn't tested. Converged again in cells eight times as large, in r²SCAN at the lower cutoff, 61 barriers moved by 0.10 eV (root mean square; 12% of their mean), and most where the defect rearranges the film widely. Nine more had saddles whose filled level lay over r²SCAN's conduction edge or within 0.3 eV of it, and at least four of those ionised. Even with their electrons kept at the defect, the nine fell by 25% on average (17% in HSE06 at those structures), and two by over 75%.", "lab_check": "Nothing that this method gives for defects in this film has been checked against measurements. Against six measured amorphous oxides with Sn or Mg, HSE06's gaps were on average 31% too narrow, and HISS's and DD-PBE0's 12 and 15% off (root mean squares). What follows is of the same method in oxides of In, Ga and Zn alone. We found no measured barrier or rate that is known to be this defect's, so these values are unchecked. Models of films' anneals and transistors' drift that were built on like calculations have missed their tests against measurements.", "cell": {"atoms": "Sn38 Zn19 O95", "side_Å": 12.41, "film's_density_g/cm³": 6.33}, "site": "cell 3, site 63 (SnZn2), an O that was chosen at random, apart from its cell's others", "charges": [{"charge": "+1", "start": {"vacant_O_site_in_the_perfect_film": {"its_metals_(and_how_many_O_each_has)": "Zn at 1.90 Å (4 O), Sn at 1.99 Å (5 O), Zn at 2.04 Å (4 O)", "Bader_charge_e": -1.27, "electron's_potential_energy_over_the_mean_at_O_eV": 0.08}, "hydrogen_is": "H on metal", "hydrogen": [{"nearest_O_Å": 2.712, "its_metals": "Zn at 1.60 Å (3 O), Zn at 1.74 Å (3 O)", "Bader_charge_e": -0.42}]}, "search": "36 relaxations at neighbouring places, 36 NEBs and 46 saddles", "ionising": "It can give electrons to the conduction band, as it becomes a hydroxyl. In r²SCAN the lowest such way found has its top 1.79 eV over the start. That is only an upper bound, and has no rate, since the band lies well over its true edge at this k-point.", "hops": [{"hop": "from H on metal to a hydroxyl", "saddles_on_the_way": 2, "H_moves_Å": [2.58], "film's_change": {"furthest_move": "Sn by 1.51 Å", "move_over_0.5_Å": "1 Sn, 2 Zn and 1 O", "bonds_broken": "2 Sn–O and 1 Zn–O", "bonds_made": "1 Zn–O"}, "saddle": {"its_unstable_mode_moves_most": "H", "hydrogen": [{"nearest_O_Å": 1.575, "its_metals": "Zn at 1.79 Å (3 O), Sn at 2.08 Å (4 O), Zn at 2.23 Å (4 O)", "Bader_charge_e": -0.07}], "atoms_within_3.5_Å_of_the_moving_H_xyz": "H 0.00 0.00 0.00; O -1.14 -0.86 0.67; Zn -0.08 1.60 -0.81; Sn 1.94 0.26 0.73; Zn 0.21 -2.22 0.12; O -1.30 1.92 0.82; O 0.61 0.62 2.44; O 1.55 -1.56 1.51; Sn -1.60 0.46 2.20; O -2.01 -1.18 -1.83; O 1.44 -2.28 -1.38; O 0.77 3.22 -0.05; Zn -2.68 -2.13 -0.17", "imaginary_wavenumber_cm⁻¹": 1099}, "end": {"hydrogen_is": "a hydroxyl", "hydrogen": [{"nearest_O_Å": 0.98, "next_O_Å": 1.8, "between_those_O_Å": 2.59, "nearest_O's_metals": "Zn at 2.03 Å (4 O), Sn at 2.13 Å (6 O), Zn at 2.41 Å (5 O)", "Bader_charge_e": 0.6}], "trapped_electrons": {"in_a_bond_or_lone_pair_whose_level_is_mixed_with_r²SCAN's_highest_valence_state,_or_lies_under_it": "Sn with 4 O (and gains 0.85 e), Zn with 3 O (and gains 0.30 e)", "closest_of_those_metals": "Sn–Zn at 2.68 Å, against 3.33 in the perfect film"}}, "end_over_the_start_eV": {"r²SCAN": -0.61, "HSE06": -0.71, "DD-PBE0": -0.71, "HISS": -0.73, "HSE06, relaxed": -0.71}, "barrier_eV": {"r²SCAN": 1.18, "HSE06": 1.24, "DD-PBE0": 1.26, "HISS": 1.34, "HSE06, relaxed": 1.24}, "barrier's_range_across_methods": {"eV": 0.16, "percent_of_their_mean": 13}, "zero-point_change_eV": -0.04, "rates": {"100 °C": {"prefactor_THz": 11.0, "log10_of_the_rate_per_second": {"r²SCAN": -2.9, "HSE06": -3.8, "DD-PBE0": -3.9, "HISS": -5.0, "HSE06, relaxed": -3.7}, "range_in_decades": 2.1, "H's_rate_over_D's": 3.0}, "250 °C": {"prefactor_THz": 5.1, "log10_of_the_rate_per_second": {"r²SCAN": 1.3, "HSE06": 0.7, "DD-PBE0": 0.6, "HISS": -0.2, "HSE06, relaxed": 0.8}, "range_in_decades": 1.5, "H's_rate_over_D's": 2.0}, "400 °C": {"prefactor_THz": 3.7, "log10_of_the_rate_per_second": {"r²SCAN": 3.7, "HSE06": 3.3, "DD-PBE0": 3.2, "HISS": 2.6, "HSE06, relaxed": 3.3}, "range_in_decades": 1.2, "H's_rate_over_D's": 1.8}}}, {"hop": "from H on metal to a hydroxyl", "saddles_on_the_way": 2, "H_moves_Å": [1.66], "film's_change": {"furthest_move": "Sn by 1.51 Å", "move_over_0.5_Å": "1 Sn, 2 Zn and 1 O", "bonds_broken": "2 Sn–O and 1 Zn–O", "bonds_made": "1 Zn–O"}, "saddle": {"its_unstable_mode_moves_most": "H", "hydrogen": [{"nearest_O_Å": 1.514, "its_metals": "Sn at 1.99 Å (4 O)", "Bader_charge_e": 0.0}], "atoms_within_3.5_Å_of_the_moving_H_xyz": "H 0.00 0.00 0.00; O 0.07 -1.46 -0.38; Sn 0.83 0.68 1.68; Zn -1.17 -1.62 1.17; Zn -1.40 2.08 0.12; O 0.26 -1.08 2.50; O 2.60 -0.10 0.92; O 2.24 -0.45 -1.77; Zn 2.36 1.36 -1.19; Sn 2.41 -1.88 -0.23; Sn -0.24 -2.02 -2.33; O -1.20 -0.27 -2.89; O -2.65 -0.59 1.82", "imaginary_wavenumber_cm⁻¹": 1236}, "end": {"hydrogen_is": "a hydroxyl", "hydrogen": [{"nearest_O_Å": 0.976, "next_O_Å": 2.41, "between_those_O_Å": 2.75, "nearest_O's_metals": "Zn at 2.07 Å (4 O), Sn at 2.07 Å (5 O)", "Bader_charge_e": 0.57}], "trapped_electrons": {"in_a_bond_or_lone_pair_whose_level_is_mixed_with_r²SCAN's_highest_valence_state,_or_lies_under_it": "Sn with 4 O (and gains 0.88 e), Zn with 3 O (and gains 0.27 e)", "closest_of_those_metals": "Sn–Zn at 2.71 Å, against 3.33 in the perfect film"}}, "end_over_the_start_eV": {"r²SCAN": -0.1, "HSE06": -0.19, "DD-PBE0": -0.19, "HISS": -0.17, "HSE06, relaxed": -0.18}, "barrier_eV": {"r²SCAN": 1.27, "HSE06": 1.36, "DD-PBE0": 1.38, "HISS": 1.52, "HSE06, relaxed": 1.37}, "barrier's_range_across_methods": {"eV": 0.25, "percent_of_their_mean": 18}, "zero-point_change_eV": -0.08, "rates": {"100 °C": {"prefactor_THz": 160.0, "log10_of_the_rate_per_second": {"r²SCAN": -3.0, "HSE06": -4.1, "DD-PBE0": -4.4, "HISS": -6.4, "HSE06, relaxed": -4.3}, "range_in_decades": 3.4, "H's_rate_over_D's": 3.9}, "250 °C": {"prefactor_THz": 50.0, "log10_of_the_rate_per_second": {"r²SCAN": 1.4, "HSE06": 0.6, "DD-PBE0": 0.5, "HISS": -1.0, "HSE06, relaxed": 0.5}, "range_in_decades": 2.4, "H's_rate_over_D's": 2.3}, "400 °C": {"prefactor_THz": 32.0, "log10_of_the_rate_per_second": {"r²SCAN": 4.0, "HSE06": 3.4, "DD-PBE0": 3.2, "HISS": 2.1, "HSE06, relaxed": 3.3}, "range_in_decades": 1.9, "H's_rate_over_D's": 1.9}}}, {"hop": "H moves among the metals", "saddles_on_the_way": 1, "H_moves_Å": [3.22], "film's_change": {"furthest_move": "Zn by 0.93 Å", "move_over_0.5_Å": "1 Zn", "bonds_made": "1 Zn–O"}, "saddle": {"its_unstable_mode_moves_most": "H", "hydrogen": [{"nearest_O_Å": 2.149, "its_metals": "Zn at 1.59 Å (4 O)", "Bader_charge_e": -0.34}], "atoms_within_3.5_Å_of_the_moving_H_xyz": "H 0.00 0.00 0.00; Zn 0.34 -0.59 1.44; O -2.11 0.18 -0.35; O 1.97 -1.22 0.16; Sn 1.15 -1.24 -1.65; O 0.17 0.52 -2.33; O -1.24 0.11 2.50; Sn -1.92 -0.25 -2.33; Zn -0.23 3.01 0.56; O -0.70 -1.96 -2.26; Zn -2.67 -0.77 1.35; O 1.72 -0.25 2.78", "imaginary_wavenumber_cm⁻¹": 447}, "end": {"hydrogen_is": "H on metal", "hydrogen": [{"nearest_O_Å": 2.316, "its_metals": "Zn at 1.67 Å (4 O), Sn at 2.01 Å (5 O)", "Bader_charge_e": -0.4}]}, "end_over_the_start_eV": {"r²SCAN": 1.66, "HSE06": 1.62, "DD-PBE0": 1.61, "HISS": 1.57, "HSE06, relaxed": 1.63}, "barrier_eV": {"r²SCAN": 2.11, "HSE06": 2.1, "DD-PBE0": 2.11, "HISS": 2.13, "HSE06, relaxed": 2.11}, "barrier's_range_across_methods": {"eV": 0.02, "percent_of_their_mean": 1}, "zero-point_change_eV": 0.01, "rates": {"100 °C": {"prefactor_THz": 0.61, "log10_of_the_rate_per_second": {"r²SCAN": -16.8, "HSE06": -16.6, "DD-PBE0": -16.7, "HISS": -16.9, "HSE06, relaxed": -16.7}, "range_in_decades": 0.3, "H's_rate_over_D's": 1.6}, "250 °C": {"prefactor_THz": 0.6, "log10_of_the_rate_per_second": {"r²SCAN": -8.6, "HSE06": -8.5, "DD-PBE0": -8.5, "HISS": -8.7, "HSE06, relaxed": -8.6}, "range_in_decades": 0.2, "H's_rate_over_D's": 1.5}, "400 °C": {"prefactor_THz": 0.6, "log10_of_the_rate_per_second": {"r²SCAN": -4.1, "HSE06": -4.0, "DD-PBE0": -4.0, "HISS": -4.1, "HSE06, relaxed": -4.0}, "range_in_decades": 0.2, "H's_rate_over_D's": 1.4}}}]}], "note_on_the_runs": "A run of rough relaxations has up to four, with the time of all and the steps of the longest.", "run_times": ["rough r²SCAN relaxations of a search, in our DFT code, 9 runs (152 atoms): 1,320 to 1,958 s each on 4 vCPUs (Intel Xeon).", "rough r²SCAN bands, with their saddles and descents, in our DFT code, 36 runs (152 atoms): 349 to 4,573 s each on 4 vCPUs (AMD EPYC, Intel Xeon).", "r²SCAN saddle search and single point, in our DFT code, 4 runs (152 atoms): 157 to 479 s each on 8 vCPUs (AMD EPYC, Intel Xeon).", "single points in HSE06, DD-PBE0, HISS, with the search for lower states, in our DFT code, 3 runs (152 atoms): 660 to 2,208 s each on 16 vCPUs (AMD EPYC, Intel Xeon).", "HSE06 saddle search and single point, in our DFT code, 2 runs (152 atoms): 1,051 to 2,704 s each on 16 vCPUs (AMD EPYC 9755, Intel Xeon).", "r²SCAN relaxation and single point, in our DFT code, 3 runs (152 atoms): 173 to 368 s each on 8 vCPUs (AMD EPYC, Intel Xeon).", "HSE06 relaxation and single point, in our DFT code, 3 runs (152 atoms): 370 to 585 s each on 16 vCPUs (AMD EPYC, AMD EPYC 9755, Intel Xeon).", "the whole cell's rough r²SCAN force constants, by finite differences, in our DFT code, 4 runs (152 atoms): 145 to 206 s each on one H100.", "single points in HSE06, DD-PBE0, HISS, with the search for lower states, in our DFT code, 3 runs (152 atoms): 40 to 55 s each on one H100.", "HSE06 saddle search and single point, in our DFT code (152 atoms): 36 s on one H100."]}